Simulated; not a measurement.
{"property": "segregation of a dopant, solute or vacancy to a planar fault", "host": "SiC", "host_structure": "zinc-blende", "fault": "intrinsic stacking fault on (1 1 1)", "guest": "Sb on a site of Si, at a charge of +1", "series": ["Guests on sites of Si at the intrinsic stacking fault on (1 1 1) in zinc-blende SiC"], "definition": "A segregation energy is that of the cell with the guest at a site, less that with it at the reference, 12.9 Å from the fault's middle. A negative one means that the fault binds the guest. The cell has a uniform background of opposite charge, and no free carriers. The record is for this charge alone, which needn't be the stable one. The fault is polar: in r²SCAN an electron's potential energy steps by +0.244 eV across it, as the height rises towards the cation face. So a positive guest lies 0.244 eV higher anywhere below the fault, until free carriers screen the step. Its energies are shifted to count from the crystal on the other side, with the repeated cell's own field taken out. Every method takes r²SCAN's step, so they agree more than they otherwise would. ", "method": "r²SCAN in VASP 6.6.1, with plane waves and PAW, in a fixed periodic cell of 264 sites, in which the faults lie 28 Å apart and the guest 10.7 Å from its images. The learned potential PET-MAD, which knows no charge, relaxed 24 starts, with the guest or its neighbours pushed off each site. r²SCAN relaxed every atom, from each ideal site, shaken and without symmetry. It took the PAW files C, Si and Sb_GW, and our own optimiser moved the atoms. Any Bader charges are critic2's, on VASP's grid, and any moments are within the PAW spheres. The plane waves had a cutoff of 500 eV, with Gaussian smearing of 0.01 eV, and energies are taken to zero width. The k-mesh was 2×2×1, shifted off Γ. Each final structure was run with and without spin, unless it had closed shells and a gap of over 0.4 eV, and the lower state kept. HSE06 and PBEsol repeated the main sites as single points on r²SCAN's structures, at 500 and 500 eV. The structures were scaled by 1.001 for PBEsol, which brings the pure host to that functional's own volume. HSE06 began from r²SCAN's spin, at the one k-point (¼, ¼, ¼) and with a coarser grid for the orbitals, and its energies add r²SCAN's change from those to its own mesh and grid. There is no spin–orbit coupling, and no vibration or temperature. Neighbours are listed out to 2.30 Å, or to 1.22 times the nearest one's distance if that is more. The clean fault's and the perfect crystal's values are from smaller cells, with their own meshes and cutoffs. VASP's warning BRMIX is harmless where it comes from starting a charged cell with neutral atoms' densities.", "known_errors": "No segregation energy has been checked against a measurement. Wider or longer cells moved ten guests' energies by 0.003 eV (3%) on average, and at most by 0.019. A search with about three times the starts, and harder shakes, changed one of 32 cases drawn at random by over 0.01 eV: an interstitial H, by 0.08. None of those guests had a lone pair. Any checks and tests that are quoted were made in another program, our DFT code, on like cells. On 33 cases in semiconductors, the two programs' segregation energies differed on average by 0.005 eV (2%) in r²SCAN and 0.004 (2%) in HSE06, and at most by 0.04 of 1.5 eV.", "segregation_energy_on_the_site_nearest_the_fault's_middle_eV": {"r2SCAN": 0.096, "HSE06": 0.103, "PBEsol": 0.105}, "agreement": "The methods agree on the sign. They span 0.009, or 9% of their mean size.", "lowest_site_near_the_fault": {"height_ang": 2.83, "segregation_energy_eV": {"r2SCAN": 0.024, "HSE06": 0.024, "PBEsol": 0.031}}, "sites": [{"height_ang": 0.32, "segregation_energy_eV": {"r2SCAN": 0.096, "HSE06": 0.103, "PBEsol": 0.105}, "r2SCAN": {"without_the_guest": {"stacking": "hexagonal", "neighbours_ang": "3 C at 1.886, 1 C at 1.891"}, "neighbours_ang": "4 C at 2.062", "move_off_the_site_ang": 0.01, "bader_charge_e": 1.7, "gap_on_a_mesh_that_misses_the_band_edges_eV": 2.17}}, {"height_ang": -2.21, "segregation_energy_eV": {"r2SCAN": 0.2, "HSE06": 0.207, "PBEsol": 0.202}, "r2SCAN": {"without_the_guest": {"stacking": "hexagonal", "neighbours_ang": "4 C at 1.888"}, "neighbours_ang": "4 C at 2.063", "move_off_the_site_ang": 0.0, "bader_charge_e": 1.7, "gap_on_a_mesh_that_misses_the_band_edges_eV": 2.08}}, {"height_ang": 2.83, "segregation_energy_eV": {"r2SCAN": 0.024, "HSE06": 0.024, "PBEsol": 0.031}, "r2SCAN": {"without_the_guest": {"stacking": "cubic", "neighbours_ang": "4 C at 1.885"}, "neighbours_ang": "4 C at 2.059", "move_off_the_site_ang": 0.01, "bader_charge_e": 1.7, "gap_on_a_mesh_that_misses_the_band_edges_eV": 2.19}}, {"height_ang": -4.73, "segregation_energy_eV": {"r2SCAN": 0.251}, "r2SCAN": {"without_the_guest": {"stacking": "cubic", "neighbours_ang": "4 C at 1.885"}, "neighbours_ang": "4 C at 2.061", "move_off_the_site_ang": 0.0, "bader_charge_e": 1.7, "gap_on_a_mesh_that_misses_the_band_edges_eV": 1.96}}, {"height_ang": -12.27, "segregation_energy_eV": {"r2SCAN": 0.245}, "r2SCAN": {"without_the_guest": {"stacking": "cubic", "neighbours_ang": "4 C at 1.885"}, "neighbours_ang": "4 C at 2.062", "move_off_the_site_ang": 0.0, "bader_charge_e": 1.7, "gap_on_a_mesh_that_misses_the_band_edges_eV": 1.85}}, {"height_ang": 12.89, "role": "the reference", "stands_at_eV": 0.0, "r2SCAN": {"without_the_guest": {"stacking": "cubic", "neighbours_ang": "4 C at 1.885"}, "neighbours_ang": "4 C at 2.062", "move_off_the_site_ang": 0.0, "bader_charge_e": 1.7, "gap_on_a_mesh_that_misses_the_band_edges_eV": 1.89}}], "clean_fault_r2SCAN": {"energy_mJ_per_m2": 17.3, "expansion_along_the_normal_ang": 0.017, "volume_for_each_site_ang3": 10.32}, "perfect_crystal_r2SCAN": {"space_group": "F-43m (216)", "unstrained_cell_to_which_the_indices_refer": {"a_ang": 4.354, "b_ang": 4.354, "c_ang": 4.354, "alpha": 90.0, "beta": 90.0, "gamma": 90.0}, "bulk_modulus_at_fixed_shape_and_sites_GPa": 228, "unstrained_gap_on_its_own_denser_mesh_eV": 1.73}, "structures_r2SCAN": {"about": "The atoms are those nearest the guest, in Å from it, with z along the fault's normal.", "cell_ang": [[9.236, -5.333, 0.0], [0.0, 10.665, 0.0], [0.0, 0.0, 27.668]], "at_a_height_of_0.32_ang": ["Sb 0.000 0.000 0.000", "C -1.679 -0.969 -0.698", "C 0.000 1.939 -0.698", "C 1.679 -0.969 -0.698", "C 0.000 0.000 2.065", "Si 1.566 2.716 -0.006", "Si 3.135 -0.002 -0.006", "Si -1.569 -2.714 -0.006", "Si 1.570 -2.714 -0.006", "Si -3.135 -0.002 -0.006", "Si -1.566 2.716 -0.006", "C 0.000 0.000 -3.144", "Si -1.573 -0.908 2.569", "Si 0.000 1.817 2.569", "Si 1.574 -0.908 2.569", "Si -1.569 -0.906 -2.586", "Si 0.000 1.812 -2.587", "Si 1.569 -0.906 -2.586"], "at_the_reference": ["Sb 0.000 0.000 0.000", "C 0.000 -1.942 -0.691", "C 1.682 0.972 -0.691", "C -1.683 0.971 -0.691", "C -0.001 0.000 2.064", "Si 1.569 -2.715 0.002", "Si 1.567 2.717 0.002", "Si 3.136 -0.001 0.002", "Si -1.569 -2.715 0.002", "Si -3.137 -0.001 0.002", "Si -1.567 2.717 0.002", "Si -1.573 -0.907 2.570", "Si 1.572 -0.907 2.570", "Si -0.001 1.816 2.570", "Si 0.000 -1.809 -2.575", "Si 1.567 0.905 -2.576", "Si -1.567 0.905 -2.576"]}, "run_times": ["r²SCAN relaxation of the perfect crystal, in VASP (2 atoms): 102 s on 16 vCPUs (AMD EPYC).", "r²SCAN relaxation of a fault, with single points of it and of the perfect crystal, in VASP, 2 runs (22 to 40 atoms): 481 to 1,114 s each on 32 vCPUs (AMD EPYC).", "a search of a guest's sites and forms on the learned potential PET-MAD (264 atoms): 208 s on 16 vCPUs (AMD EPYC).", "r²SCAN runs of the wide cell without a guest, in VASP, 2 runs (264 atoms): 1,420 to 3,918 s each on 32 vCPUs (AMD EPYC, Intel Xeon).", "r²SCAN relaxation and single point of a guest at one site, in VASP, 6 runs (264 atoms): 2,860 to 5,897 s each on 32 vCPUs (AMD EPYC).", "HSE06 single points on r²SCAN's structures, in VASP, 4 runs (264 atoms): 2,501 to 3,875 s each on 32 vCPUs (AMD EPYC).", "PBEsol search for the perfect crystal's volume, in VASP (2 atoms): 15 s on 16 vCPUs (AMD EPYC).", "PBEsol single points on r²SCAN's structures, in VASP, 4 runs (264 atoms): 346 to 436 s each on 32 vCPUs (AMD EPYC, Intel Xeon)."]}